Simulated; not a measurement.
{"formula": "FrSiH3", "space_group": "Pnma", "property": "Bader charges", "method": {"name": "r²SCAN, with Bader's analysis of the density", "program": "our DFT code", "known_error": "In our tests on over 100 crystals, our DFT code's and VASP's mean charges of an element differed by 0.01 e in the median, and by about 0.3 e at most, in perchlorates, where our DFT code's match a calculation with all the electrons."}, "notes": ["A Bader charge is not an oxidation state: in a salt it's usually smaller, and in an alloy it also counts how the atoms share the space.", "Our own script averages the atoms' charges, and gives any maximum of the density on a bond between two like atoms of a non-metal or metalloid to those atoms.", "The values leave out spin–orbit coupling.", "The remaining notes are on the crystal's structure and ground state.", "Nearly all the compounds of Fr from which the hull is built are copies of like elements' compounds, so a missing competing phase is likelier than usual.", "The gap in r²SCAN is typically 20 to 30% too narrow, by our tests."], "structure": {"cell": {"a": 9.749, "b": 6.081, "c": 7.534}, "sites": [["Fr", "4c", 0.1972, 0.25, 0.1621], ["Si", "4c", 0.04, 0.25, 0.6608], ["H", "4c", 0.3842, 0.25, 0.8096], ["H", "8d", 0.0653, 0.0663, 0.7977]], "relaxed_in": "r²SCAN", "starting_structure": "a guess, made by putting other elements into another crystal's structure, with its cell estimated from like compounds, by learned potentials and a fit to DFT's volumes"}, "values": {"mean_charges_e": {"Fr": 0.83, "Si": 1.36, "H": -0.73}, "mean_basin_volumes_Å3": {"Fr": 45.3, "Si": 23.6, "H": 13.6}}, "ground_state": {"method": "r²SCAN", "program": "our DFT code", "energy_above_hull_meV_per_atom": 19, "magnetic_order": "none"}, "run_times": {"this_property": ["Our DFT code, r²SCAN single point with Bader charges (20 atoms, 90 k-points): 34 s on 4 vCPUs (Intel Xeon)."]}}